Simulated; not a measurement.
{"formula": "Ca2ScPt7Ge3", "space_group": "I-4m2", "property": "plasma frequency and Fermi velocity", "method": {"name": "r²SCAN", "program": "The DFT code and BoltzTraP2 26.3.1", "known_error": "In our tests on 28 metals, its plasma frequencies missed the measured ones by 13% in the median and were mostly too high, most of all in the magnets Fe and FeSn, at 1.7 and 2.6 times the measured."}, "notes": ["BoltzTraP2 interpolated the bands from 245 irreducible k-points. The sums over the Fermi surface are at 300 K, without spin–orbit coupling. The plasma frequency is Drude's, unscreened. All electrons are taken to have one mean free path λ, which isn't calculated. Correlations that make electrons heavier are left out."], "values": {"plasma_frequency_eV": 2.94, "rms_fermi_velocity_1e5_m_per_s": 4.56, "resistivity_times_mean_free_path_1e-16_ohm_m2": 28.0, "lowest_plasma_frequency_eV": 1.31, "highest_plasma_frequency_eV": 3.49, "resistivity_times_mean_free_path_along_best_axis_1e-16_ohm_m2": 20.2, "resistivity_times_mean_free_path_along_worst_axis_1e-16_ohm_m2": 124}, "structure": {"cell": {"a": 4.062, "c": 28.748}, "sites": [["Ca", "4e", 0, 0, 0.1634], ["Sc", "2a", 0, 0, 0], ["Pt", "2b", 0, 0, 0.5], ["Pt", "4e", 0, 0, 0.2964], ["Pt", "4f", 0, 0.5, 0.0692], ["Pt", "4f", 0, 0.5, 0.5693], ["Ge", "2c", 0, 0.5, 0.25], ["Ge", "4e", 0, 0, 0.3811]], "relaxed_in": "r²SCAN", "starting_structure": "a guess, made by putting other elements into another crystal's structure, and relaxing or resizing it with learned potentials"}, "ground_state": {"method": "r²SCAN", "program": "dft", "energy_above_hull_meV_per_atom": 0, "magnetic_order": "none"}, "notes_on_the_results": {"notes": ["The plasma frequency is 3.49 eV in the ab plane and 1.31 along c, with a root mean square of 2.94. On their own k-mesh, these sums have 0.29 states per eV and atom at the Fermi level.", "The resistivity times λ is 20.2 × 10⁻¹⁶ Ω m² in the ab plane and 124 along c, with a harmonic mean of 28.0."]}, "run_times": {"this_property": ["r²SCAN single point with band energies (13 atoms, 200 k-points, bands at 45 k-points): 44 s on 4 vCPUs (AMD EPYC).", "r²SCAN single point with band energies, 4 runs (13 atoms, 200 k-points): from 24 s (bands at 106 k-points) to 57 s (bands at 320 k-points) on 16 vCPUs (AMD EPYC), summing to 2.9 min.", "BoltzTraP2, band interpolation and Boltzmann transport, 3 runs (13 atoms, 10 bands): from 4 s (45 irreducible k-points) to 4 s (245 irreducible k-points) on 4 vCPUs (AMD EPYC), summing to 12 s.", "Together these used 50 vCPU-minutes."]}}